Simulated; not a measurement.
{"property": "nucleation of a metal on a surface: a small cluster, flat against heaped", "metal": "W", "atoms": 4, "substrate": "bare θ-TaN(0001), ending in Ta", "series": ["W clusters on bare θ-TaN(0001), ending in Ta, by the number of atoms", "Clusters of 4 atoms on bare θ-TaN(0001), ending in Ta, by the metal", "Clusters of 4 W atoms, by the substrate"], "slab": "The slab was cut from the bulk crystal, with 7 atomic layers, and Ta outermost on both sides. The lowest 3 are held at the bulk's places. Its cell has 84 atoms. θ-TaN has the structure of WC, and isn't the usual hexagonal phase, ε. Barrier films are mostly cubic or amorphous.", "method": "Plane-wave PAW DFT, with a dipole correction, a 3×3 k-mesh and 0.15 eV of Gaussian smearing, from which the energies are extrapolated to none. PBEsol (cutoff 510 eV) chose the structures. r²SCAN+rVV10 (510 eV) and RPBE (510 eV) relaxed those again wherever they give a value, with no wider search. All are on r²SCAN+rVV10's lattice. In the DFT code each final energy had a search for lower electronic states with collinear spins, which doesn't try every magnetic order. There is no spin–orbit, zero-point or thermal term, and no vibrations were calculated. The free atom is in each method's lowest state, which needn't be the real atom's.", "search": "The learned potentials PET-MAD-S v1.6.0 and PET-OMat-S v1.0.0 (with D3) and a third one relaxed 470 random, grown and altered starts, and any that split or came within 4.3 Å of its periodic image was dropped. PBEsol at 450 eV on a 2×2 k-mesh shifted off Γ began to relax 16 of their low structures, and went on with 5, of which 3 had the full settings. A potential also chose some of the relaxations' steps, but every structure here ends on DFT's own forces (at most 0.06 eV/Å, or 0.08 in the other relaxed methods).", "definitions": "A cluster is heaped if an atom sits on top of others, or stands over 1.2 Å above one and clearly further from the slab, so an upright one counts. Any other is called flat, and can be tilted, puckered or even three-dimensional. Either may be a saddle. One under which a bond of the slab has parted counts apart, as reacted. Reactions, alloying and defects weren't searched for. But for their difference, the energies are of the lower of flat and heaped, and a positive binding is a gain.", "known_errors": "This method missed our own marks against measurements. In r²SCAN+rVV10, dimers' binding on metals had a median error of 47% (0.09 eV; always guessing the measured median gives 34%), too strong in 6 of 14, with the right sign in 10 of 11 changes over 0.1 eV. Lone atoms' binding, nearly all on metals, had a median error of 26% (0.53 eV; always guessing the measured median gives 15%), too strong in 21 of 26, with the right sign in 48 of 62 changes over 0.1 eV. Whether the flat cluster of six is the lower gave the observed wetting in 50 of 59 pairs, and wrongly said 'wets' in 9 and 'does not wet' in 0, while guessing that metals alone are wetted gets 50. No nitride, silica or passivated face was among these. A search of twice the effort from another seed, on 25 random pairs of this sort, ended over 0.1 eV lower for 8 of 129 structures and as much higher for 1 (by at most 1.2 eV, or 11% of that one's binding against free atoms). It found 6 forms that the first hadn't, and missed 3. With a denser mesh (and a metal one layer thicker) or a wider sheet, the binding per atom of 12 clusters of four against free atoms moved by at most 0.09 eV (2%). Heaped less flat moved by at most 0.11 eV (10% of its mean size), but for one case whose new search missed the lowest heap, by 2.0 eV.", "doubts": ["Some of these results are doubtful; see the notes after them."], "energies_eV": {"heaped less flat, for the whole cluster (positive if flat is lower)": {"PBEsol": 1.7, "r²SCAN+rVV10": 1.92, "RPBE": 1.46}, "binding per atom, against lone adatoms": {"PBEsol": 0.81, "r²SCAN+rVV10": 0.69, "RPBE": 0.65}, "binding of the last atom, against a lone adatom": {"PBEsol": 1.47, "r²SCAN+rVV10": 1.27, "RPBE": 1.17}, "energy per atom over the bulk metal": {"PBEsol": 1.16, "r²SCAN+rVV10": 1.18, "RPBE": 1.02}, "binding per atom, against free atoms": {"PBEsol": 7.98, "r²SCAN+rVV10": 7.18, "RPBE": 6.64}, "binding against two clusters, of 2 and 2 atoms": {"PBEsol": 1.23, "r²SCAN+rVV10": 1.08, "RPBE": 0.93}}, "agreement_on_the_sign": {"heaped less flat, for the whole cluster (positive if flat is lower)": "all 3 methods agree", "binding per atom, against lone adatoms": "all 3 methods agree"}, "structures_in_PBEsol": {"surface_cell_ang": [[10.15, 0.0], [-5.07, 8.79]], "flat": {"shape": "planar", "raised_atoms": 0, "distances_between_neighbours_ang": [2.5, 2.51, 2.53, 2.53, 2.93], "each_atom's_nearest_in_the_slab_ang": ["Ta 2.60, Ta 2.65", "Ta 2.60, Ta 2.65", "Ta 2.63, Ta 2.63, Ta 2.96", "Ta 2.64, Ta 2.64"], "heights_over_the_clean_slab's_highest_atom_but_H_ang": [2.11, 2.11, 2.17, 2.2], "largest_move_of_a_slab_atom_but_H_ang": 0.09, "bader_charge_e": -1.29, "atoms'_Hirshfeld_moments_muB": [0.0, 0.0, 0.0, 0.0], "moment_of_the_cell_muB": 0.0, "work_function_eV": 3.79, "binding_within_the_cluster_lifted_off_and_frozen_eV": 15.03, "binding_of_that_frozen_cluster_to_the_slab_eV": 16.89, "distance_to_its_periodic_image_ang": 6.1, "atoms_from_its_middle_ang": ["W -1.27 -0.73 -0.04", "W 1.26 0.74 -0.04", "W 1.02 -1.78 0.02", "W -1.02 1.76 0.06"], "nearest_slab_atoms_ang": ["Ta 0.04 -0.06 -2.18", "Ta 2.55 -1.45 -2.10", "Ta -0.02 -2.93 -2.10", "Ta -2.51 1.39 -2.09", "Ta 0.05 2.88 -2.09", "Ta -2.58 -1.55 -2.19", "Ta 2.63 1.46 -2.19"]}, "heaped": {"shape": "three-dimensional", "raised_atoms": 1, "distances_between_neighbours_ang": [2.36, 2.36, 2.36, 2.96, 2.96, 2.96], "each_atom's_nearest_in_the_slab_ang": ["Ta 4.08", "Ta 2.69, Ta 2.69, Ta 2.73", "Ta 2.69, Ta 2.69, Ta 2.73", "Ta 2.69, Ta 2.69, Ta 2.73"], "heights_over_the_clean_slab's_highest_atom_but_H_ang": [3.73, 2.1, 2.1, 2.1], "largest_move_of_a_slab_atom_but_H_ang": 0.04, "bader_charge_e": -0.86, "atoms'_Hirshfeld_moments_muB": [0.0, 0.0, 0.0, 0.0], "moment_of_the_cell_muB": 0.0, "work_function_eV": 4.02, "binding_within_the_cluster_lifted_off_and_frozen_eV": 14.56, "binding_of_that_frozen_cluster_to_the_slab_eV": 15.66, "distance_to_its_periodic_image_ang": 7.7, "atoms_from_its_middle_ang": ["W 0.00 0.00 1.22", "W -0.85 -1.48 -0.41", "W -0.86 1.48 -0.41", "W 1.71 0.00 -0.41"], "nearest_slab_atoms_ang": ["Ta -1.68 0.00 -2.50", "Ta 0.84 -1.45 -2.50", "Ta 0.84 1.45 -2.50", "Ta -1.71 -2.95 -2.54", "Ta -1.71 2.96 -2.54", "Ta 3.41 0.00 -2.54"]}}, "lone_adatom": {"binding_against_the_free_atom_eV": {"PBEsol": 7.17, "r²SCAN+rVV10": 6.48, "RPBE": 5.99}, "in_PBEsol": {"each_atom's_nearest_in_the_slab_ang": ["Ta 2.56, Ta 2.56, Ta 2.56"], "heights_over_the_clean_slab's_highest_atom_but_H_ang": [1.88], "largest_move_of_a_slab_atom_but_H_ang": 0.06, "bader_charge_e": -0.57, "atoms'_Hirshfeld_moments_muB": [0.0], "moment_of_the_cell_muB": 0.0, "work_function_eV": 4.51}}, "free_atom's_unpaired_electrons": {"PBEsol": 6.0, "r²SCAN+rVV10": 6.0, "RPBE": 6.0}, "bulk_metal_cohesive_energy_eV": {"PBEsol": 9.14, "r²SCAN+rVV10": 8.35, "RPBE": 7.66}, "clean_slab_in_PBEsol": {"work_function_eV": 5.13}, "other_runs": "Those of the lone adatom, the clean slab and the other references are in this pair's record of two atoms, and each smaller cluster's in its own.", "notes_on_the_results": {"doubts": ["The program questioned the state or energy of the flat cluster of 3 in r²SCAN+rVV10 (unconfirmed_state), the flat cluster in r²SCAN+rVV10 (unconfirmed_state), the heaped cluster in r²SCAN+rVV10 (unconfirmed_state) and the clean slab in r²SCAN+rVV10 (lower_energy_magnetic_state, unconfirmed_state).", "The clean slab is magnetic in r²SCAN+rVV10, which may be an artefact, and the energies there include whatever of that magnetism the metal quenches."]}, "run_times": ["relaxations with a learned potential, and not DFT, 5 runs (88 atoms): 1 to 17 s each on one shared H100.", "search for a cluster's structures on the learned potential PET-MAD-S v1.6.0 (88 atoms): 263 s on 8 vCPUs (Intel Xeon).", "search for a cluster's structures on the learned potential PET-OMat-S v1.0.0 (88 atoms): 382 s on 8 vCPUs (Intel Xeon).", "PBEsol points of a first look at a cluster, in the DFT code, 7 runs (88 atoms): 173 to 240 s each on 8 vCPUs (AMD EPYC).", "PBEsol points of a first look at a cluster (first steps chosen on PET-MAD-S v1.6.0, corrected to them), in the DFT code, 5 runs (88 atoms): 195 to 268 s each on 8 vCPUs (AMD EPYC).", "PBEsol points of a first look at a cluster (first steps chosen on PET-OMat-S v1.0.0, corrected to them), in the DFT code, 4 runs (88 atoms): 202 to 245 s each on 8 vCPUs (AMD EPYC).", "PBEsol points that relax a cluster (first steps chosen on PET-MAD-S v1.6.0, corrected to them), in the DFT code, 2 runs (88 atoms): 97 to 100 s each on 8 vCPUs (AMD EPYC).", "PBEsol points that relax a cluster (first steps chosen on PET-OMat-S v1.0.0, corrected to them), in the DFT code, 2 runs (88 atoms): 298 to 329 s each on 8 vCPUs (AMD EPYC).", "PBEsol points that relax a cluster, with the search for lower states (first steps chosen on PET-MAD-S v1.6.0, corrected to them), in the DFT code, 2 runs (88 atoms): 478 to 609 s each on 16 vCPUs (AMD EPYC).", "PBEsol points that relax a cluster, with the search for lower states (first steps chosen on PET-OMat-S v1.0.0, corrected to them), in the DFT code (88 atoms): 785 s on 16 vCPUs (AMD EPYC).", "r²SCAN+rVV10 points that relax a cluster, with the search for lower states (first steps chosen on PET-MAD-S v1.6.0, corrected to them), in the DFT code (88 atoms): 3,243 s on 16 vCPUs (AMD EPYC).", "RPBE points that relax a cluster, with the search for lower states (first steps chosen on PET-MAD-S v1.6.0, corrected to them), in the DFT code (88 atoms): 635 s on 16 vCPUs (AMD EPYC).", "PBEsol single points of a cluster lifted off its slab, with the search for lower states, in the DFT code, 2 runs (4 atoms): 54 to 76 s each on 8 vCPUs (AMD EPYC).", "r²SCAN+rVV10 points that relax a cluster, with the search for lower states (first steps chosen on PET-OMat-S v1.0.0, corrected to them), in the DFT code (88 atoms): 5,233 s on 16 vCPUs (AMD EPYC).", "RPBE points that relax a cluster, with the search for lower states (first steps chosen on PET-OMat-S v1.0.0, corrected to them), in the DFT code (88 atoms): 728 s on 16 vCPUs (AMD EPYC)."]}